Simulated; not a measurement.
{"formula": "Fr2OsO3", "space_group": "P6_3/mmc", "property": "orbital make-up of the electronic states", "method": {"name": "r²SCAN+rVV10, with Löwdin's projections of the states", "program": "our DFT code", "known_error": "In our tests on 61 crystals, our DFT code and VASP agreed within 0.05 eV on a centre and 1 point on a share nine times in ten, but another choice of orbitals often changes a share by 10 to 60% of itself, and typically moves a centre by 0.1 eV, or by 0.3 for an early metal's d and 0.7 for a metal's p."}, "notes": ["Our DFT code projects the states on free atoms' orbitals, made orthogonal by Löwdin's method, and our own script averages over energy, so counts and shares are approximate.", "A shell's centre is the mean energy of the middle 80% of its filled states, over all its element's atoms, and its marks are the means around their 10% and 90% points. Its count includes its share of the bonds, so a formally empty shell has one too.", "What a shell has below the lowest energy that is counted, as in the 2s bands of N, O and F, is left out, so its count can be short.", "Energies are from the valence-band top, and states are counted down to −12 eV. A shell may have gaps between its marks, so its centre is a mean and needn't be a level. Weight in a distant band can pull a mark far out, and the centre too.", "The shares of the highest filled and the lowest empty state are means over any states that are degenerate with them. Those within 0.3 eV can differ, since a flatter band nearby can outweigh that state.", "The rest of the states lies in shells that aren't named, such as most elements' outer s, or in no orbital, as between the atoms. Most metals' empty p shells aren't projected on, so their neighbours' counts and shares take in part of that weight.", "These states are calculated without spin–orbit coupling, which would split Os 5d.", "The remaining notes are on the crystal's structure and ground state.", "Nearly all the compounds of Fr from which the hull is built are copies of like elements' compounds, so a missing competing phase is likelier than usual.", "Without a U, the gap in r²SCAN+rVV10 of a compound with moments on an open d shell can be several times too narrow.", "With spin–orbit coupling a gap in r²SCAN+rVV10 is usually too narrow, so it needn't be nearer the real one than the gap without.", "The magnetic orders were compared without spin–orbit coupling, which is strong on Os, and can change which is lowest.", "r²SCAN+rVV10 can choose the wrong magnetic order, or give one to a crystal that really has none."], "values": {"filled_shells": {"Os 5d": {"electrons_per_atom": 5.7, "centre_eV": -3.72, "lower_mark_eV": -6.6, "upper_mark_eV": 0.0}, "O 2p": {"electrons_per_atom": 4.9, "centre_eV": -4.28, "lower_mark_eV": -6.7, "upper_mark_eV": -2.4}}, "shares_within_0.3_eV_of_the_valence_band_top_percent": {"Os 5d": 55, "O 2p": 43, "the rest": 3}, "shares_within_0.3_eV_of_the_conduction_band_bottom_percent": {"Os 5d": 61, "O 2p": 34, "the rest": 5}, "shares_of_the_highest_filled_state_percent": {"Os 5d": 55, "O 2p": 43, "the rest": 3}, "shares_of_the_lowest_empty_state_percent": {"Os 5d": 60, "O 2p": 33, "the rest": 7}}, "structure": {"cell": {"a": 6.882, "c": 8.35}, "sites": [["Fr", "2a", 0, 0, 0], ["Fr", "2c", "1/3", "2/3", 0.25], ["Os", "2d", "1/3", "2/3", 0.75], ["O", "6h", 0.8158, 0.6316, 0.25]], "relaxed_in": "r²SCAN+rVV10", "starting_structure": "a guess, made by putting other elements into another crystal's structure, with its cell estimated from like compounds, by learned potentials and a fit to DFT's volumes"}, "ground_state": {"method": "r²SCAN+rVV10", "program": "our DFT code", "energy_above_hull_meV_per_atom": 50, "magnetic_order": "antiferromagnetic"}, "run_times": {"this_property": ["Our DFT code, r²SCAN+rVV10 single point with density of states (12 atoms, 75 k-points, 700-point k-mesh for the density of states, spin-polarised): 1.9 min on 16 vCPUs (Intel Xeon)."]}}